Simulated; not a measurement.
{"formula": "CaSO3", "space_group": "P2_1/c", "property": "Bader charges", "method": {"name": "r²SCAN, with Bader's analysis of the density", "program": "our DFT code", "known_error": "In our tests on over 100 crystals, our DFT code's and VASP's mean charges of an element differed by 0.01 e in the median, and by about 0.3 e at most, in perchlorates, where our DFT code's match a calculation with all the electrons."}, "notes": ["A Bader charge is not an oxidation state: in a salt it's usually smaller, and in an alloy it also counts how the atoms share the space.", "Our own script averages the atoms' charges, and gives any maximum of the density on a bond between two like atoms of a non-metal or metalloid to those atoms.", "The remaining notes are on the crystal's structure and ground state.", "The gap in r²SCAN is typically 20 to 30% too narrow, by our tests."], "values": {"mean_charges_e": {"Ca": 1.66, "S": 2.61, "O": -1.42}, "mean_basin_volumes_Å3": {"Ca": 11.9, "S": 10.7, "O": 14.3}}, "structure": {"cell": {"a": 6.21, "b": 6.678, "c": 7.977, "beta": 127.73}, "sites": [["Ca", "4e", 0.165, 0.1425, 0.3781], ["S", "4e", 0.3411, 0.665, 0.5967], ["O", "4e", 0.0991, 0.685, 0.9876], ["O", "4e", 0.2158, 0.0105, 0.9424], ["O", "4e", 0.383, 0.5957, 0.7973]], "relaxed_in": "r²SCAN", "starting_structure": "a guess, made by putting other elements into another crystal's structure, and relaxing or resizing it with learned potentials"}, "ground_state": {"method": "r²SCAN", "program": "our DFT code", "energy_above_hull_meV_per_atom": 85, "magnetic_order": "none"}, "run_times": {"this_property": ["Our DFT code, r²SCAN single point with Bader charges (20 atoms, 150 k-points): 16 s on 16 vCPUs (AMD EPYC)."]}}